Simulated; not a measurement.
{"material": "P4₃2₁2 ZnP₂(001) on Fd-3m C(100)", "family": "junctions of semiconductors and insulators", "design": {"substrate": "C", "film": "ZnP2", "fit": 1}, "method": "One abrupt interface between two stoichiometric slabs in vacuum, at 0 K, with the film strained to the substrate. Indices are on the axes of each space group's standard setting. Each crystal was relaxed beforehand in r²SCAN+rVV10 in VASP. The learned potential PET-MAD ranked its faces and endings, and with D3 chose the arrangement, and but for magnetic metals and some other magnets set the film's thinning and inner displacements and each slab's far face, which DFT holds as they are. r²SCAN+rVV10 in our DFT code (PAW, 480 eV, dipole correction) relaxed up to 6 Å on each side of the interface, and the same atoms of each slab alone, for up to three pairs of endings. The values are those of the pair with the highest work of separation less the cost of its two cuts, which is the potential's less what the bare slabs gain in DFT. Band edges are those of the unstrained bulk crystals in HSE06, plus any spin–orbit shift from r²SCAN in VASP, lined up by the atoms' potentials in each slab's middle, and followed to the interface along any field there.", "check_against_measurements": {"summary": "The valence offsets were compared with published measurements on 103 pairs, whatever face was measured, and the conduction offsets on 40, many of them derived from measured gaps. They were 0.91 and 0.93 eV off (root mean square). Half of the valence offsets were within 0.38 eV, but 19 missed by over 1 eV, and the worst by 3.9 eV. Sorted afterwards, those with a face that is said to be made neutral by a partly filled plane, or with a warning of a field, did no better than predicting no change, and those with a gap of over 6 eV were about 1.2 eV off. The work and the dipole are unchecked. About a fifth of the library was added after this comparison: most of its magnets, ordered alloys and semimetals, every crystal of over 24 atoms, and those with Pr, Nd or a noble gas.", "properties": {"valence offset": {"bar": "missed, with a mean error in a change of 0.92 eV, against a bar of 0.35 and 1.76 for predicting no change", "least_change_taken_as_resolved": "0.95 eV"}, "conduction offset": {"bar": "missed, with a mean error in a change of 0.70 eV, against a bar of 0.35 and 1.42 for predicting no change", "least_change_taken_as_resolved": "0.95 eV"}}}, "known_limit": "Our DFT code often warns that a k-mesh, which is shifted off Γ, lacks the crystal's symmetry. For 107 bulk crystals with that warning, the HSE06 gaps were within 0.1 eV of VASP's. Its effect on the slabs is untested.", "warnings": ["Nothing tests how far the two crystals would react in time, or whether this interface could be grown. Other faces, endings or oxygen contents can give very different values."], "caution": "Some of these results are doubtful; see the notes after them.", "substrate": {"formula": "C", "space_group": "Fd-3m", "lattice_lengths_A": [3.559, 3.559, 3.559], "face": "(100)", "cells_in_the_ending": 1, "outer_planes_before_relaxing": "C, C at 0.9 Å, C at 1.8 Å, C at 2.7 Å", "hse06_gap_eV": 5.3, "r2scan_rvv10_gap_without_spin_orbit_coupling_eV": 4.34, "spin_orbit_coupling_included": false, "bare_ionisation_energy_eV": 6.67, "bare_electron_affinity_eV": 1.37}, "film": {"formula": "ZnP2", "space_group": "P4_32_12", "lattice_lengths_A": [5.037, 5.037, 18.366], "face": "(001)", "cells_in_the_ending": 1, "outer_planes_before_relaxing": "ZnP, P₂ at 1.4 Å, ZnP at 2.7 Å", "on_the_relaxed_bare_face": "each element's outermost atom lies at a depth of 0.0 Å for P and 0.4 Å for Zn", "note": "The lattice lengths are the unstrained crystal's, and the bare levels the strained film's.", "hse06_gap_eV": 2.12, "r2scan_rvv10_gap_without_spin_orbit_coupling_eV": 1.59, "spin_orbit_coupling_included": true, "bare_ionisation_energy_eV": 5.39, "bare_electron_affinity_eV": 3.26}, "fit": "1 cell of ZnP₂(001) on 4 of C(100), with [100] along [011], in 25.3 Å² and 96 atoms; the film is strained by −0.1% and −0.1% in the plane and +0.1% along its normal", "values": {"valence_offset_eV": 0.18, "conduction_offset_eV": -3.0, "work_of_separation_J_per_m2": 1.54, "shortest_distance_across_A": 1.9, "interface_dipole_eV": -1.1, "alignment": "straddling (type I), with the lower conduction edge in ZnP₂ and the higher valence edge in ZnP₂"}, "standard_errors": {}, "definitions": {"valence_offset_eV": "The film's valence edge less the substrate's.", "conduction_offset_eV": "The film's conduction edge less the substrate's.", "work_of_separation_J_per_m2": "The energy to part the interface into two relaxed slabs, with the film still strained.", "shortest_distance_across_A": "The shortest distance between an atom of the substrate and one of the film.", "interface_dipole_eV": "How far joining raises the film's levels against the substrate's, from where a common vacuum level puts them."}, "search": ["the learned potential PET-MAD, with D3's dispersion, relaxed 32 placings, and has a work of separation of 1.50 J/m² for this one", "C ends, before relaxing and in one cell of its face, in C, C at 0.9 Å, C at 1.8 Å, C at 2.7 Å", "ZnP₂ ends, before relaxing and in one cell of its face, in ZnP, P₂ at 1.4 Å, ZnP at 2.7 Å", "the far face of C, away from the interface, is capped with hydrogen, which the count of atoms includes", "ZnP₂ is chiral, and the search may have laid it in either hand"], "other_endings": [], "bonding": "shortest distance across 1.90 Å (P–C, the film's atom first); contacts within 1.17 times their covalent radii and 0.7 Å of both atoms' shortest: P–C 3.9 per nm² at 1.90 Å, Zn–C 7.9 per nm² at 2.17–2.23 Å", "structure": {"cell_A": [[5.033, 0.0, 0.0], [0.0, 5.033, 0.0], [0.0, 0.0, 46.08]], "symbols": "C C C C C C C C C C C C C C C C H H C C C C C C C C C C C C C C C C H H C C C C C C C C C C C C C C C C H H C C C C C C C C C C C C C C C C H H Zn P P P P Zn Zn P P P P Zn Zn P P P P Zn Zn P P P P Zn", "substrate_atoms": 72, "positions_from_the_learned_potential_A": [[0.15, 1.26, 7.9], [5.03, 0.0, 8.73], [1.26, 0.0, 9.63], [1.26, 1.26, 10.52], [5.03, 1.26, 11.4], [0.0, 0.0, 12.29], [1.26, 0.0, 13.18], [1.26, 1.26, 14.07], [0.0, 1.26, 14.96], [0.0, 0.0, 15.85], [1.26, 0.0, 16.74], [1.24, 1.26, 17.62], [5.03, 1.26, 18.57], [5.03, 0.0, 19.5], [1.35, 0.02, 20.29], [1.7, 1.25, 21.07], [4.79, 1.26, 6.88], [1.15, 1.26, 7.65], [0.15, 3.78, 7.9], [5.03, 2.52, 8.73], [1.26, 2.52, 9.63], [1.26, 3.77, 10.52], [5.03, 3.77, 11.4], [0.0, 2.52, 12.29], [1.26, 2.52, 13.18], [1.26, 3.77, 14.07], [0.0, 3.77, 14.96], [0.0, 2.52, 15.85], [1.26, 2.52, 16.74], [1.25, 3.77, 17.63], [5.03, 3.77, 18.57], [5.03, 2.52, 19.51], [1.34, 2.5, 20.33], [1.73, 3.78, 21.08], [4.79, 3.78, 6.88], [1.15, 3.77, 7.65], [2.66, 1.26, 7.9], [2.51, 0.0, 8.73], [3.77, 0.0, 9.63], [3.78, 1.26, 10.52], [2.52, 1.26, 11.4], [2.52, 0.0, 12.29], [3.77, 0.0, 13.18], [3.77, 1.26, 14.07], [2.52, 1.26, 14.96], [2.52, 0.0, 15.85], [3.77, 0.0, 16.74], [3.78, 1.26, 17.62], [2.52, 1.26, 18.45], [2.52, 0.01, 19.29], [3.67, 5.02, 20.31], [3.27, 1.25, 21.15], [2.27, 1.26, 6.88], [3.67, 1.26, 7.65], [2.66, 3.78, 7.9], [2.51, 2.52, 8.73], [3.77, 2.52, 9.63], [3.78, 3.77, 10.52], [2.52, 3.77, 11.4], [2.52, 2.52, 12.29], [3.77, 2.52, 13.18], [3.77, 3.77, 14.07], [2.52, 3.77, 14.96], [2.52, 2.52, 15.85], [3.77, 2.52, 16.74], [3.79, 3.77, 17.63], [2.52, 3.77, 18.46], [2.52, 2.5, 19.31], [3.68, 2.52, 20.34], [3.22, 3.78, 21.01], [2.27, 3.78, 6.88], [3.67, 3.77, 7.65], [2.83, 1.96, 38.79], [1.23, 3.6, 39.2], [2.23, 4.99, 37.85], [4.83, 2.63, 37.8], [3.89, 4.18, 36.61], [0.52, 0.83, 36.45], [3.11, 3.28, 34.61], [1.42, 1.6, 34.45], [4.88, 2.48, 33.25], [2.3, 5.01, 33.22], [0.72, 4.1, 32.03], [4.07, 0.74, 31.87], [1.64, 3.34, 30.02], [3.32, 1.65, 29.85], [2.44, 0.08, 28.66], [4.94, 2.53, 28.63], [0.8, 0.96, 27.44], [4.18, 4.3, 27.28], [1.56, 1.89, 25.43], [3.26, 3.56, 25.28], [4.79, 2.62, 24.05], [2.4, 0.17, 24.1], [4.04, 0.92, 22.87], [0.72, 4.28, 22.75]], "relaxed_positions_A": [[0.15, 1.26, 7.9], [5.03, 0.0, 8.73], [1.26, 0.0, 9.63], [1.26, 1.26, 10.52], [5.03, 1.26, 11.4], [0.0, 0.0, 12.29], [1.26, 0.0, 13.18], [1.26, 1.26, 14.07], [0.0, 1.26, 14.96], [0.0, 0.0, 15.85], [1.26, 0.0, 16.74], [1.24, 1.26, 17.62], [5.03, 1.26, 18.58], [5.03, -0.0, 19.51], [1.36, 0.02, 20.26], [1.66, 1.23, 21.15], [4.79, 1.26, 6.88], [1.15, 1.26, 7.65], [0.15, 3.78, 7.9], [5.03, 2.52, 8.73], [1.26, 2.52, 9.63], [1.26, 3.77, 10.52], [5.03, 3.77, 11.4], [0.0, 2.52, 12.29], [1.26, 2.52, 13.18], [1.26, 3.77, 14.07], [0.0, 3.77, 14.96], [0.0, 2.52, 15.85], [1.26, 2.52, 16.74], [1.25, 3.77, 17.63], [5.03, 3.77, 18.58], [5.02, 2.52, 19.53], [1.32, 2.49, 20.35], [1.78, 3.78, 21.02], [4.79, 3.78, 6.88], [1.15, 3.77, 7.65], [2.66, 1.26, 7.9], [2.51, 0.0, 8.73], [3.77, 0.0, 9.63], [3.78, 1.26, 10.52], [2.52, 1.26, 11.4], [2.52, 0.0, 12.29], [3.77, 0.0, 13.18], [3.77, 1.26, 14.07], [2.52, 1.26, 14.96], [2.52, 0.0, 15.85], [3.77, 0.0, 16.74], [3.79, 1.26, 17.62], [2.52, 1.26, 18.44], [2.52, 0.02, 19.28], [3.69, 5.05, 20.33], [3.28, 1.26, 21.17], [2.27, 1.26, 6.88], [3.67, 1.26, 7.65], [2.66, 3.78, 7.9], [2.51, 2.52, 8.73], [3.77, 2.52, 9.63], [3.78, 3.77, 10.52], [2.52, 3.77, 11.4], [2.52, 2.52, 12.29], [3.77, 2.52, 13.18], [3.77, 3.77, 14.07], [2.52, 3.77, 14.96], [2.52, 2.52, 15.85], [3.77, 2.52, 16.74], [3.78, 3.77, 17.63], [2.52, 3.77, 18.47], [2.5, 2.49, 19.31], [3.67, 2.51, 20.34], [3.2, 3.78, 20.98], [2.27, 3.78, 6.88], [3.67, 3.77, 7.65], [2.93, 2.31, 38.8], [1.34, 3.96, 39.21], [2.33, 5.34, 37.86], [4.93, 2.98, 37.81], [4.0, 4.53, 36.62], [0.63, 1.18, 36.46], [3.22, 3.63, 34.62], [1.53, 1.95, 34.46], [4.99, 2.83, 33.26], [2.4, 5.36, 33.23], [0.83, 4.45, 32.04], [4.18, 1.09, 31.88], [1.75, 3.69, 30.03], [3.42, 2.0, 29.86], [2.54, 0.43, 28.67], [5.05, 2.88, 28.64], [0.91, 1.32, 27.44], [4.29, 4.65, 27.28], [1.62, 2.28, 25.41], [3.43, 3.83, 25.27], [4.9, 3.0, 23.87], [2.48, 0.47, 24.23], [4.02, 1.2, 22.93], [0.89, 4.95, 22.71]], "largest_force_eV_per_A": 0.179}, "notes_on_the_results": {"warnings": ["Alone, the slab of C has states deep in its gap, as a face that isn't fully reconstructed does. Its bare levels, the dipole and the work may therefore be far from a real surface's, and so may the line-up where the crystals hardly bond."]}, "run_times": ["structure search with the learned potential PET-MAD and D3 (96 atoms): 464 s on 16 vCPUs (AMD EPYC).", "r²SCAN+rVV10 potentials and edges of a bulk crystal in our DFT code, 2 runs (2 to 24 atoms): 7 s each on 16 vCPUs (AMD EPYC).", "HSE06 band edges of a bulk crystal in our DFT code (2 atoms): 4 s on 16 vCPUs (AMD EPYC).", "HSE06 band edges of a bulk crystal in our DFT code (24 atoms): 18 s on 60 vCPUs (AMD EPYC).", "r²SCAN+rVV10 relaxation of a slab in our DFT code, 4 runs (24 to 96 atoms): 19 to 865 s each on 16 vCPUs (AMD EPYC).", "r²SCAN+rVV10 single point of a slab in our DFT code, 3 runs (24 to 96 atoms): 11 to 27 s each on 16 vCPUs (AMD EPYC, Intel Xeon)."]}